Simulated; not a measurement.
{"series": "Thermal ALD from Ru3(CO)12 and AlCl3 and then H2", "what_changes": "the film or its face", "about": "These values are gathered from the members' own records, and the series may have further members that aren't given here. A pair of members is compared in the methods that have both. The methods disagree on it if two put it in opposite orders, each by more than any stated margin, and it's otherwise too close to tell if one is within that margin. Signs are counted likewise. A percentage is null where the mean size is within the margin. Agreement between methods doesn't show that they're right.", "quantities": [{"quantity": "the lowest temperature at which the precursor by itself goes on depositing its metal, or a carbide, nitride, oxide or phosphide of it, in K", "methods_and_checks": ["Our own mean-field simulations of thermal ALD on one face of the film, every 25 °C from 50 to 650 °C, with rate constants from plane-wave DFT: rev-vdW-DF2's structures and vibrations, and each functional's single points. Doses are 10 Pa of the precursor for 2 s and 100 Pa of each co-reactant for 10 s. optB88-vdW is close kin to rev-vdW-DF2, and RPBE has no dispersion, which can give a molecule a false barrier to landing. The model has only the film's own surface and buries free carbon only where a quantity says so, so it can miss the decomposition that ends a real window. It assumes that by-products never return, so that an uphill cycle can run, that a dose of Si or B limits itself, and that just one layer of a compound film can react in a cycle, and mixes freely. It also assumes that H and a co-reactant's own species don't crowd the precursor's, though in DFT's layers they do. Many windows rest on that, so a note gives rev-vdW-DF2's value with shared crowding where it differs. Each cycle has its own list of steps, whose choice can change a carbon-bearing precursor's growth hundreds of times, and decide whether there is any. A full layer can jam, since a step's products need their whole size in it, which can give a false lack of growth. Growth can be very sensitive to those sizes: making one residue 7% smaller cut one cycle's a hundredfold, and giving fragments that differ only in H their own sizes, in place of one, moved some onsets by over 200 K, in several functionals alike. Growth counts as the film's where it's near its composition, the precursor doesn't go on depositing with its residues, and no one foreign solid stays favoured, with over one atom a nm² of its foreign elements on the face, through all the doses (in unlimited growth, the precursor's) of the last cycle, or of most of the last ones where they swing. One usually is after some dose, so a real film may be impure. Growth doesn't count as self-limited where a longer dose of the precursor, or of a co-reactant with Al or Zn, was found to raise the deposit steeply, to several layers. All four functionals put every checked deposition from a halide, a carbonyl or RuO4 too far uphill, by about half of its enthalpy's mean size, so a lack of growth, or etching, may be false even where they agree. This model missed our pass mark against published processes (70% of each outcome right, and temperatures within 50 K, better than guessing their median and 75% in order). So did an earlier version, whose cases guided its changes. It ran at its own doses, on flat faces, and is fitted to no case, but wasn't built blind to any. Growth counted, self-limited or not, at any temperature that the paper tried, unless one foreign solid stayed favoured. The figures are rev-vdW-DF2's. Its new cases are too few for a pass. Of 6 processes that grew the metal, it grew it in 3, but all of those are just old cases with one more dose. In 6 that grew an oxide or a nitride, it grew no metal, but nothing else either. For 7 precursors, its temperatures of decomposition were a mean 219 K from the published ones (42% of the absolute temperature; +162 K with its sign), or 120 K (23%; +40 K) if their carbon can become graphite, against 85 K for guessing their median. Many of the published ones are only upper bounds, and one is disputed. On the old cases, which are no test of the changes, it grew the metal in 19 of the 24 that did (RPBE in 4, and rev-vdW-DF2 in 2 if every adsorbate crowds every other), and wrongly in 3 of the 11 that didn't. It was off by 78 K (16%; +58 K) in 18 lowest reported temperatures of growth, against 47 K for guessing, and by 267 K (50%; +255 K) in 8 of decomposition, or 126 K (24%; +37 K) with graphite, against 86 K. Temperatures outside 50 to 650 °C count as those ends, and without graphite 9 of the 15 precursors didn't decompose below 650 °C. Most of the processes that grew the metal burn the ligands of Ru, Rh or Ir, and none confirms the model's growth from a chloride, or of a silicide or an aluminide. The model also missed our pass mark on published processes for Co, Cu, Ni, Pt, W and four nitrides, with no silicide or aluminide among them. They were listed beforehand, but the model was then changed after runs on closely related cycles, and a few weren't calculated. In rev-vdW-DF2 it grew the metal in 13 of 15 that did (7 if every adsorbate crowds every other, and 4 in RPBE), though two of those were only a Cu precursor's own decomposition. The count stayed at 13 until more of nitrogen's steps were added, which made it 14, but that came after these results had been seen, so the gain is no test. It grew the metal in just 2 of 12 more that had been set aside as poorer tests. It grew a conducting nitride in 2 of 10 that did, and only from 450 °C. Of 28 that gave an oxide, another nitride or nothing, it wrongly grew the conductor in 11 (4 with that crowding), and nothing in 14. With O₂ or O₃ as the only co-reactant, all 12 processes of Co, Cu, Ni and W really gave oxides, but it gave the metal in 7. It was off by a mean 122 K (23% of the absolute temperature; +89 K with its sign) in 11 lowest reported temperatures of growth, most of all on the nitrides, against 79 K for guessing their median. In 11 temperatures of decomposition, many only bounds and none on Cu or Ni, it was off by 264 K (51%; +264 K), or 135 K (26%; +84 K) with graphite, against 66 K. Those figures count as 650 °C the 2 that didn't grow below that, and the 7 that didn't decompose (1 with graphite)."], "members": [{"member": "RuAl(100)", "note": "Any metal from the precursor by itself grows at this compound face's rates, though it would soon cover the face, so such growth may be false. The precursor's carbon has no sink in the model's main runs, so any that stays shuts the face, and limits the growth by assumption. A lack of deposition by the precursor alone, or a window's upper end, is therefore no sign that it's stable. In the other limit, if its carbon can also become graphite with no barrier, which may be too easy, the precursor alone first goes on depositing at 425 °C in rev-vdW-DF2. Only bare C atoms and chains become graphite, so any other fragments can jam the face, and delay that by over 100 K.", "rev-vdW-DF2": 698.0, "r²SCAN+rVV10": 773.0, "optB88-vdW": 698.0, "RPBE": 798.0}, {"member": "RuAl(110)", "note": "Perhaps lower in RPBE. Any metal from the precursor by itself grows at this compound face's rates, though it would soon cover the face, so such growth may be false. The precursor's carbon has no sink in the model's main runs, so any that stays shuts the face, and limits the growth by assumption. A lack of deposition by the precursor alone, or a window's upper end, is therefore no sign that it's stable. In the other limit, if its carbon can also become graphite with no barrier, which may be too easy, the precursor alone first goes on depositing at 150 °C in rev-vdW-DF2. Only bare C atoms and chains become graphite, so any other fragments can jam the face, and delay that by over 100 K.", "rev-vdW-DF2": 423.0, "r²SCAN+rVV10": 473.0, "optB88-vdW": 398.0, "RPBE": 323.0}], "agreement": {"margin": 25.0, "all methods but RPBE": {"on_each_member's_sign": {"agree": 2, "disagree": 0}, "on_each_pair's_order": {"agree": 1, "disagree": 0}}, "all methods": {"on_each_member's_sign": {"agree": 2, "disagree": 0}, "on_each_pair's_order": {"agree": 1, "disagree": 0}}, "r²SCAN+rVV10 against rev-vdW-DF2": {"on_each_member's_sign": {"agree": 2, "disagree": 0}, "on_each_pair's_order": {"agree": 1, "disagree": 0}, "mean_difference": 62.5, "mean_absolute_difference_as_percent_of_the_mean_size": 11.2, "mean_absolute_difference_in_changes_between_members_as_percent_of_their_mean_size": 9.1}, "optB88-vdW against rev-vdW-DF2": {"on_each_member's_sign": {"agree": 2, "disagree": 0}, "on_each_pair's_order": {"agree": 1, "disagree": 0}, "mean_difference": -12.5, "mean_absolute_difference_as_percent_of_the_mean_size": 2.2, "mean_absolute_difference_in_changes_between_members_as_percent_of_their_mean_size": 9.1}, "RPBE against rev-vdW-DF2": {"on_each_member's_sign": {"agree": 2, "disagree": 0}, "on_each_pair's_order": {"agree": 1, "disagree": 0}, "mean_difference": 0.0, "mean_absolute_difference_as_percent_of_the_mean_size": 17.8, "mean_absolute_difference_in_changes_between_members_as_percent_of_their_mean_size": 72.7}}}, {"quantity": "the lowest temperature at which the precursor by itself goes on depositing if its carbon can also become graphite with no barrier, in K", "methods_and_checks": ["Our own mean-field simulations of thermal ALD on one face of the film, every 25 °C from 50 to 650 °C, with rate constants from plane-wave DFT: rev-vdW-DF2's structures and vibrations, and each functional's single points. Doses are 10 Pa of the precursor for 2 s and 100 Pa of each co-reactant for 10 s. optB88-vdW is close kin to rev-vdW-DF2, and RPBE has no dispersion, which can give a molecule a false barrier to landing. The model has only the film's own surface and buries free carbon only where a quantity says so, so it can miss the decomposition that ends a real window. It assumes that by-products never return, so that an uphill cycle can run, that a dose of Si or B limits itself, and that just one layer of a compound film can react in a cycle, and mixes freely. It also assumes that H and a co-reactant's own species don't crowd the precursor's, though in DFT's layers they do. Many windows rest on that, so a note gives rev-vdW-DF2's value with shared crowding where it differs. Each cycle has its own list of steps, whose choice can change a carbon-bearing precursor's growth hundreds of times, and decide whether there is any. A full layer can jam, since a step's products need their whole size in it, which can give a false lack of growth. Growth can be very sensitive to those sizes: making one residue 7% smaller cut one cycle's a hundredfold, and giving fragments that differ only in H their own sizes, in place of one, moved some onsets by over 200 K, in several functionals alike. Growth counts as the film's where it's near its composition, the precursor doesn't go on depositing with its residues, and no one foreign solid stays favoured, with over one atom a nm² of its foreign elements on the face, through all the doses (in unlimited growth, the precursor's) of the last cycle, or of most of the last ones where they swing. One usually is after some dose, so a real film may be impure. Growth doesn't count as self-limited where a longer dose of the precursor, or of a co-reactant with Al or Zn, was found to raise the deposit steeply, to several layers. All four functionals put every checked deposition from a halide, a carbonyl or RuO4 too far uphill, by about half of its enthalpy's mean size, so a lack of growth, or etching, may be false even where they agree. This model missed our pass mark against published processes (70% of each outcome right, and temperatures within 50 K, better than guessing their median and 75% in order). So did an earlier version, whose cases guided its changes. It ran at its own doses, on flat faces, and is fitted to no case, but wasn't built blind to any. Growth counted, self-limited or not, at any temperature that the paper tried, unless one foreign solid stayed favoured. The figures are rev-vdW-DF2's. Its new cases are too few for a pass. Of 6 processes that grew the metal, it grew it in 3, but all of those are just old cases with one more dose. In 6 that grew an oxide or a nitride, it grew no metal, but nothing else either. For 7 precursors, its temperatures of decomposition were a mean 219 K from the published ones (42% of the absolute temperature; +162 K with its sign), or 120 K (23%; +40 K) if their carbon can become graphite, against 85 K for guessing their median. Many of the published ones are only upper bounds, and one is disputed. On the old cases, which are no test of the changes, it grew the metal in 19 of the 24 that did (RPBE in 4, and rev-vdW-DF2 in 2 if every adsorbate crowds every other), and wrongly in 3 of the 11 that didn't. It was off by 78 K (16%; +58 K) in 18 lowest reported temperatures of growth, against 47 K for guessing, and by 267 K (50%; +255 K) in 8 of decomposition, or 126 K (24%; +37 K) with graphite, against 86 K. Temperatures outside 50 to 650 °C count as those ends, and without graphite 9 of the 15 precursors didn't decompose below 650 °C. Most of the processes that grew the metal burn the ligands of Ru, Rh or Ir, and none confirms the model's growth from a chloride, or of a silicide or an aluminide. The model also missed our pass mark on published processes for Co, Cu, Ni, Pt, W and four nitrides, with no silicide or aluminide among them. They were listed beforehand, but the model was then changed after runs on closely related cycles, and a few weren't calculated. In rev-vdW-DF2 it grew the metal in 13 of 15 that did (7 if every adsorbate crowds every other, and 4 in RPBE), though two of those were only a Cu precursor's own decomposition. The count stayed at 13 until more of nitrogen's steps were added, which made it 14, but that came after these results had been seen, so the gain is no test. It grew the metal in just 2 of 12 more that had been set aside as poorer tests. It grew a conducting nitride in 2 of 10 that did, and only from 450 °C. Of 28 that gave an oxide, another nitride or nothing, it wrongly grew the conductor in 11 (4 with that crowding), and nothing in 14. With O₂ or O₃ as the only co-reactant, all 12 processes of Co, Cu, Ni and W really gave oxides, but it gave the metal in 7. It was off by a mean 122 K (23% of the absolute temperature; +89 K with its sign) in 11 lowest reported temperatures of growth, most of all on the nitrides, against 79 K for guessing their median. In 11 temperatures of decomposition, many only bounds and none on Cu or Ni, it was off by 264 K (51%; +264 K), or 135 K (26%; +84 K) with graphite, against 66 K. Those figures count as 650 °C the 2 that didn't grow below that, and the 7 that didn't decompose (1 with graphite)."], "members": [{"member": "RuAl(100)", "note": "Any metal from the precursor by itself grows at this compound face's rates, though it would soon cover the face, so such growth may be false. The precursor's carbon has no sink in the model's main runs, so any that stays shuts the face, and limits the growth by assumption. A lack of deposition by the precursor alone, or a window's upper end, is therefore no sign that it's stable. In the other limit, if its carbon can also become graphite with no barrier, which may be too easy, the precursor alone first goes on depositing at 425 °C in rev-vdW-DF2. Only bare C atoms and chains become graphite, so any other fragments can jam the face, and delay that by over 100 K.", "rev-vdW-DF2": 698.0, "r²SCAN+rVV10": 773.0, "optB88-vdW": 698.0, "RPBE": 798.0}, {"member": "RuAl(110)", "note": "Perhaps lower in RPBE. Any metal from the precursor by itself grows at this compound face's rates, though it would soon cover the face, so such growth may be false. The precursor's carbon has no sink in the model's main runs, so any that stays shuts the face, and limits the growth by assumption. A lack of deposition by the precursor alone, or a window's upper end, is therefore no sign that it's stable. In the other limit, if its carbon can also become graphite with no barrier, which may be too easy, the precursor alone first goes on depositing at 150 °C in rev-vdW-DF2. Only bare C atoms and chains become graphite, so any other fragments can jam the face, and delay that by over 100 K.", "rev-vdW-DF2": 423.0, "r²SCAN+rVV10": 473.0, "optB88-vdW": 398.0, "RPBE": 323.0}], "agreement": {"margin": 25.0, "all methods but RPBE": {"on_each_member's_sign": {"agree": 2, "disagree": 0}, "on_each_pair's_order": {"agree": 1, "disagree": 0}}, "all methods": {"on_each_member's_sign": {"agree": 2, "disagree": 0}, "on_each_pair's_order": {"agree": 1, "disagree": 0}}, "r²SCAN+rVV10 against rev-vdW-DF2": {"on_each_member's_sign": {"agree": 2, "disagree": 0}, "on_each_pair's_order": {"agree": 1, "disagree": 0}, "mean_difference": 62.5, "mean_absolute_difference_as_percent_of_the_mean_size": 11.2, "mean_absolute_difference_in_changes_between_members_as_percent_of_their_mean_size": 9.1}, "optB88-vdW against rev-vdW-DF2": {"on_each_member's_sign": {"agree": 2, "disagree": 0}, "on_each_pair's_order": {"agree": 1, "disagree": 0}, "mean_difference": -12.5, "mean_absolute_difference_as_percent_of_the_mean_size": 2.2, "mean_absolute_difference_in_changes_between_members_as_percent_of_their_mean_size": 9.1}, "RPBE against rev-vdW-DF2": {"on_each_member's_sign": {"agree": 2, "disagree": 0}, "on_each_pair's_order": {"agree": 1, "disagree": 0}, "mean_difference": 0.0, "mean_absolute_difference_as_percent_of_the_mean_size": 17.8, "mean_absolute_difference_in_changes_between_members_as_percent_of_their_mean_size": 72.7}}}, {"quantity": "the width of the film's window of self-limited growth up to 400 °C, in K (25 for each temperature in it)", "methods_and_checks": ["Our own mean-field simulations of thermal ALD on one face of the film, every 25 °C from 50 to 650 °C, with rate constants from plane-wave DFT: rev-vdW-DF2's structures and vibrations, and each functional's single points. Doses are 10 Pa of the precursor for 2 s and 100 Pa of each co-reactant for 10 s. optB88-vdW is close kin to rev-vdW-DF2, and RPBE has no dispersion, which can give a molecule a false barrier to landing. The model has only the film's own surface and buries free carbon only where a quantity says so, so it can miss the decomposition that ends a real window. It assumes that by-products never return, so that an uphill cycle can run, that a dose of Si or B limits itself, and that just one layer of a compound film can react in a cycle, and mixes freely. It also assumes that H and a co-reactant's own species don't crowd the precursor's, though in DFT's layers they do. Many windows rest on that, so a note gives rev-vdW-DF2's value with shared crowding where it differs. Each cycle has its own list of steps, whose choice can change a carbon-bearing precursor's growth hundreds of times, and decide whether there is any. A full layer can jam, since a step's products need their whole size in it, which can give a false lack of growth. Growth can be very sensitive to those sizes: making one residue 7% smaller cut one cycle's a hundredfold, and giving fragments that differ only in H their own sizes, in place of one, moved some onsets by over 200 K, in several functionals alike. Growth counts as the film's where it's near its composition, the precursor doesn't go on depositing with its residues, and no one foreign solid stays favoured, with over one atom a nm² of its foreign elements on the face, through all the doses (in unlimited growth, the precursor's) of the last cycle, or of most of the last ones where they swing. One usually is after some dose, so a real film may be impure. Growth doesn't count as self-limited where a longer dose of the precursor, or of a co-reactant with Al or Zn, was found to raise the deposit steeply, to several layers. All four functionals put every checked deposition from a halide, a carbonyl or RuO4 too far uphill, by about half of its enthalpy's mean size, so a lack of growth, or etching, may be false even where they agree. This model missed our pass mark against published processes (70% of each outcome right, and temperatures within 50 K, better than guessing their median and 75% in order). So did an earlier version, whose cases guided its changes. It ran at its own doses, on flat faces, and is fitted to no case, but wasn't built blind to any. Growth counted, self-limited or not, at any temperature that the paper tried, unless one foreign solid stayed favoured. The figures are rev-vdW-DF2's. Its new cases are too few for a pass. Of 6 processes that grew the metal, it grew it in 3, but all of those are just old cases with one more dose. In 6 that grew an oxide or a nitride, it grew no metal, but nothing else either. For 7 precursors, its temperatures of decomposition were a mean 219 K from the published ones (42% of the absolute temperature; +162 K with its sign), or 120 K (23%; +40 K) if their carbon can become graphite, against 85 K for guessing their median. Many of the published ones are only upper bounds, and one is disputed. On the old cases, which are no test of the changes, it grew the metal in 19 of the 24 that did (RPBE in 4, and rev-vdW-DF2 in 2 if every adsorbate crowds every other), and wrongly in 3 of the 11 that didn't. It was off by 78 K (16%; +58 K) in 18 lowest reported temperatures of growth, against 47 K for guessing, and by 267 K (50%; +255 K) in 8 of decomposition, or 126 K (24%; +37 K) with graphite, against 86 K. Temperatures outside 50 to 650 °C count as those ends, and without graphite 9 of the 15 precursors didn't decompose below 650 °C. Most of the processes that grew the metal burn the ligands of Ru, Rh or Ir, and none confirms the model's growth from a chloride, or of a silicide or an aluminide. The model also missed our pass mark on published processes for Co, Cu, Ni, Pt, W and four nitrides, with no silicide or aluminide among them. They were listed beforehand, but the model was then changed after runs on closely related cycles, and a few weren't calculated. In rev-vdW-DF2 it grew the metal in 13 of 15 that did (7 if every adsorbate crowds every other, and 4 in RPBE), though two of those were only a Cu precursor's own decomposition. The count stayed at 13 until more of nitrogen's steps were added, which made it 14, but that came after these results had been seen, so the gain is no test. It grew the metal in just 2 of 12 more that had been set aside as poorer tests. It grew a conducting nitride in 2 of 10 that did, and only from 450 °C. Of 28 that gave an oxide, another nitride or nothing, it wrongly grew the conductor in 11 (4 with that crowding), and nothing in 14. With O₂ or O₃ as the only co-reactant, all 12 processes of Co, Cu, Ni and W really gave oxides, but it gave the metal in 7. It was off by a mean 122 K (23% of the absolute temperature; +89 K with its sign) in 11 lowest reported temperatures of growth, most of all on the nitrides, against 79 K for guessing their median. In 11 temperatures of decomposition, many only bounds and none on Cu or Ni, it was off by 264 K (51%; +264 K), or 135 K (26%; +84 K) with graphite, against 66 K. Those figures count as 650 °C the 2 that didn't grow below that, and the 7 that didn't decompose (1 with graphite)."], "members": [{"member": "RuAl(100)", "note": "Any metal from the precursor by itself grows at this compound face's rates, though it would soon cover the face, so such growth may be false. The precursor's carbon has no sink in the model's main runs, so any that stays shuts the face, and limits the growth by assumption. A lack of deposition by the precursor alone, or a window's upper end, is therefore no sign that it's stable. In the other limit, if its carbon can also become graphite with no barrier, which may be too easy, the precursor alone first goes on depositing at 425 °C in rev-vdW-DF2. Only bare C atoms and chains become graphite, so any other fragments can jam the face, and delay that by over 100 K.", "rev-vdW-DF2": 0.0, "r²SCAN+rVV10": 0.0, "optB88-vdW": 0.0, "RPBE": 0.0}, {"member": "RuAl(110)", "note": "Any metal from the precursor by itself grows at this compound face's rates, though it would soon cover the face, so such growth may be false. The precursor's carbon has no sink in the model's main runs, so any that stays shuts the face, and limits the growth by assumption. A lack of deposition by the precursor alone, or a window's upper end, is therefore no sign that it's stable. In the other limit, if its carbon can also become graphite with no barrier, which may be too easy, the precursor alone first goes on depositing at 150 °C in rev-vdW-DF2. Only bare C atoms and chains become graphite, so any other fragments can jam the face, and delay that by over 100 K.", "rev-vdW-DF2": 0.0, "r²SCAN+rVV10": 0.0, "optB88-vdW": 0.0, "RPBE": 0.0}], "agreement": {"margin": 25.0, "all methods but RPBE": {"on_each_member's_sign": {"agree": 0, "disagree": 0, "too_close_to_tell": 2}, "on_each_pair's_order": {"agree": 0, "disagree": 0, "too_close_to_tell": 1}}, "all methods": {"on_each_member's_sign": {"agree": 0, "disagree": 0, "too_close_to_tell": 2}, "on_each_pair's_order": {"agree": 0, "disagree": 0, "too_close_to_tell": 1}}, "r²SCAN+rVV10 against rev-vdW-DF2": {"on_each_member's_sign": {"agree": 0, "disagree": 0, "too_close_to_tell": 2}, "on_each_pair's_order": {"agree": 0, "disagree": 0, "too_close_to_tell": 1}, "mean_difference": 0.0, "mean_absolute_difference_as_percent_of_the_mean_size": null, "mean_absolute_difference_in_changes_between_members_as_percent_of_their_mean_size": null}, "optB88-vdW against rev-vdW-DF2": {"on_each_member's_sign": {"agree": 0, "disagree": 0, "too_close_to_tell": 2}, "on_each_pair's_order": {"agree": 0, "disagree": 0, "too_close_to_tell": 1}, "mean_difference": 0.0, "mean_absolute_difference_as_percent_of_the_mean_size": null, "mean_absolute_difference_in_changes_between_members_as_percent_of_their_mean_size": null}, "RPBE against rev-vdW-DF2": {"on_each_member's_sign": {"agree": 0, "disagree": 0, "too_close_to_tell": 2}, "on_each_pair's_order": {"agree": 0, "disagree": 0, "too_close_to_tell": 1}, "mean_difference": 0.0, "mean_absolute_difference_as_percent_of_the_mean_size": null, "mean_absolute_difference_in_changes_between_members_as_percent_of_their_mean_size": null}}}]}